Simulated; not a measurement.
{"material": "P4₂/mnm MgF₂(100) on Amm2 BaTiO₃(100)", "family": "junctions of semiconductors and insulators", "design": {"substrate": "BaTiO3 Amm2", "film": "MgF2", "fit": 1}, "method": "One abrupt interface between two stoichiometric slabs in vacuum, at 0 K, with the film strained to the substrate. Indices are on the axes of each space group's standard setting. Each crystal was relaxed beforehand in r²SCAN+rVV10 in VASP. The learned potential PET-MAD ranked its faces and endings, and with D3 chose the arrangement, and but for magnetic metals and some other magnets set the film's thinning and inner displacements and each slab's far face, which DFT holds as they are. r²SCAN+rVV10 in our DFT code (PAW, 480 eV, dipole correction) relaxed up to 6 Å on each side of the interface, and the same atoms of each slab alone, for up to three pairs of endings. The values are those of the pair with the highest work of separation less the cost of its two cuts, which is the potential's less what the bare slabs gain in DFT. Band edges are those of the unstrained bulk crystals in HSE06, plus any spin–orbit shift from r²SCAN in VASP, lined up by the atoms' potentials in each slab's middle, and followed to the interface along any field there.", "check_against_measurements": {"summary": "The valence offsets were compared with published measurements on 103 pairs, whatever face was measured, and the conduction offsets on 40, many of them derived from measured gaps. They were 0.91 and 0.93 eV off (root mean square). Half of the valence offsets were within 0.38 eV, but 19 missed by over 1 eV, and the worst by 3.9 eV. Sorted afterwards, those with a face that is said to be made neutral by a partly filled plane, or with a warning of a field, did no better than predicting no change, and those with a gap of over 6 eV were about 1.2 eV off. The work and the dipole are unchecked. About a fifth of the library was added after this comparison: most of its magnets, ordered alloys and semimetals, every crystal of over 24 atoms, and those with Pr, Nd or a noble gas.", "properties": {"valence offset": {"bar": "missed, with a mean error in a change of 0.92 eV, against a bar of 0.35 and 1.76 for predicting no change", "least_change_taken_as_resolved": "0.95 eV"}, "conduction offset": {"bar": "missed, with a mean error in a change of 0.70 eV, against a bar of 0.35 and 1.42 for predicting no change", "least_change_taken_as_resolved": "0.95 eV"}}}, "warnings": ["Nothing tests how far the two crystals would react in time, or whether this interface could be grown. Other faces, endings or oxygen contents can give very different values."], "caution": "Some of these results are doubtful; see the notes after them.", "substrate": {"formula": "BaTiO3", "space_group": "Amm2", "lattice_lengths_A": [3.972, 5.668, 5.683], "face": "(100)", "cells_in_the_ending": 1, "outer_planes_before_relaxing": "TiO₂, BaO at 2.0 Å", "on_the_relaxed_bare_face": "each element's outermost atom lies at a depth of 0.0 Å for O, 0.1 Å for Ti and 1.9 Å for Ba", "hse06_gap_eV": 3.52, "r2scan_rvv10_gap_without_spin_orbit_coupling_eV": 2.44, "spin_orbit_coupling_included": true, "bare_ionisation_energy_eV": 7.51, "bare_electron_affinity_eV": 4.0}, "film": {"formula": "MgF2", "space_group": "P4_2/mnm", "lattice_lengths_A": [4.586, 4.586, 3.027], "face": "(100)", "cells_in_the_ending": 1, "outer_planes_before_relaxing": "F, Mg at 0.9 Å, F at 1.8 Å, F at 2.3 Å", "on_the_relaxed_bare_face": "each element's outermost atom lies at a depth of 0.0 Å for F and 1.0 Å for Mg", "note": "The lattice lengths are the unstrained crystal's, and the bare levels the strained film's.", "hse06_gap_eV": 9.63, "r2scan_rvv10_gap_without_spin_orbit_coupling_eV": 8.14, "spin_orbit_coupling_included": false, "bare_ionisation_energy_eV": 11.6, "bare_electron_affinity_eV": 1.96}, "fit": "6 cells of MgF₂(100) on 5 of BaTiO₃(100), with [001] along [031], in 80.5 Å² and 269 atoms; the film is strained by −1.3% and −2.1% in the plane and +2.0% along its normal", "values": {"valence_offset_eV": -3.44, "conduction_offset_eV": 2.68, "work_of_separation_J_per_m2": 0.65, "shortest_distance_across_A": 1.96, "interface_dipole_eV": 0.64, "alignment": "straddling (type I), with the lower conduction edge in BaTiO₃ and the higher valence edge in BaTiO₃"}, "standard_errors": {}, "definitions": {"valence_offset_eV": "The film's valence edge less the substrate's.", "conduction_offset_eV": "The film's conduction edge less the substrate's.", "work_of_separation_J_per_m2": "The energy to part the interface into two relaxed slabs, with the film still strained.", "shortest_distance_across_A": "The shortest distance between an atom of the substrate and one of the film.", "interface_dipole_eV": "How far joining raises the film's levels against the substrate's, from where a common vacuum level puts them."}, "search": ["the learned potential PET-MAD, with D3's dispersion, relaxed 32 placings of 2 pairs of endings, and has a work of separation of 0.70 J/m² for this one", "BaTiO₃ ends, before relaxing and in one cell of its face, in TiO₂, BaO at 2.0 Å", "MgF₂ ends, before relaxing and in one cell of its face, in F, Mg at 0.9 Å, F at 1.8 Å, F at 2.3 Å"], "other_endings": ["in the same DFT with BaTiO₃ ending in BaO, TiO₂ at 2.0 Å, which ranks 0.41 J/m² behind: valence offset −7.46 eV, conduction offset −1.35 eV, dipole +0.23 eV and work of separation 0.24 J/m², with a bare ionisation energy of 3.91 eV for BaTiO₃ and F–Ba nearest across (its joined cell's furthest atom, of F, moved 0.51 Å)"], "bonding": "shortest distance across 1.96 Å (Mg–O, the film's atom first); contacts within 1.17 times their covalent radii and 0.7 Å of both atoms' shortest: Mg–O 2.5 per nm² at 1.96–2.23 Å, F–Ti 5.0 per nm² at 2.06–2.12 Å", "structure": {"cell_A": [[-8.016, 4.013, 0.0], [-4.035, -8.027, 0.0], [0.0, 0.0, 51.2]], "symbols": "Ba O Ti O O Ba O Ti O O Ba O Ti O O Ba O Ti O O Ba O Ti O O Ba O Ti O O Ba O Ti O O Ba O Ti O O Ba O Ti O O Ba O Ti O O Ba O Ti O O Ba O Ti O O Ba O Ti O O Ba O Ti O O Ba O Ti O O Ba O Ti O O Ba O Ti O O Ba O Ti O O Ba O Ti O O Ba O Ti O O Ba O Ti O O Ba O Ti O O Ba O Ti O O Ba O Ti O O Ba O Ti O O F Mg F F Mg F F Mg F F Mg F F Mg F F Mg F F Mg F F Mg F F Mg F F Mg F F Mg F F Mg F F Mg F F Mg F F Mg F F Mg F F Mg F F Mg F F Mg F F Mg F F Mg F F Mg F F Mg F F Mg F F Mg F F Mg F F Mg F F Mg F F Mg F F Mg F F Mg F F Mg F F Mg F F Mg F F Mg F F Mg F F Mg F F Mg F F Mg F F Mg F F Mg F F Mg F F Mg F F Mg F F Mg F F Mg F F Mg F F Mg F", "substrate_atoms": 125, "positions_from_the_learned_potential_A": [[-8.03, -4.02, 6.59], [-5.97, -1.95, 6.55], [-6.05, -2.04, 8.44], [-5.99, -3.95, 8.45], [-7.97, -1.97, 8.45], [-8.03, -4.01, 10.49], [-5.97, -1.95, 10.48], [-6.07, -2.05, 12.45], [-5.98, -3.93, 12.45], [-7.95, -1.96, 12.45], [-8.03, -4.01, 14.44], [-5.97, -1.95, 14.44], [-6.07, -2.05, 16.42], [-5.98, -3.93, 16.42], [-7.95, -1.96, 16.42], [-8.03, -4.01, 18.41], [-5.97, -1.95, 18.41], [-6.1, -2.04, 20.39], [-5.97, -3.92, 20.37], [-7.96, -1.95, 20.38], [-7.99, -3.97, 22.39], [-6.01, -1.99, 22.33], [-6.13, -1.76, 24.28], [-5.98, -4.04, 24.85], [-7.96, -1.96, 24.18], [-8.02, -0.0, 6.59], [-5.96, 2.06, 6.55], [-6.04, 1.97, 8.44], [-5.98, 0.07, 8.45], [-7.96, 2.05, 8.45], [-8.02, 0.0, 10.49], [-5.96, 2.06, 10.48], [-6.06, 1.97, 12.45], [-5.97, 0.08, 12.45], [-7.94, 2.06, 12.45], [-8.02, 0.01, 14.44], [-5.96, 2.06, 14.44], [-6.06, 1.97, 16.42], [-5.97, 0.08, 16.42], [-7.94, 2.06, 16.42], [-8.02, 0.01, 18.41], [-5.96, 2.06, 18.41], [-6.07, 1.96, 20.4], [-5.96, 0.09, 20.39], [-7.92, 2.07, 20.42], [-8.04, 0.08, 22.44], [-5.89, 2.07, 22.34], [-5.91, 2.16, 24.28], [-5.89, -0.01, 24.29], [-7.61, 1.94, 24.43], [-4.02, -4.02, 6.59], [-1.96, -1.95, 6.55], [-2.04, -2.04, 8.44], [-9.99, 0.07, 8.45], [-3.95, -1.97, 8.45], [-4.02, -4.01, 10.49], [-1.96, -1.95, 10.48], [-2.05, -2.05, 12.45], [-9.98, 0.08, 12.45], [-3.94, -1.96, 12.45], [-4.02, -4.01, 14.44], [-1.96, -1.95, 14.44], [-2.05, -2.05, 16.42], [-9.98, 0.08, 16.42], [-3.94, -1.96, 16.42], [-4.02, -4.01, 18.41], [-1.96, -1.95, 18.41], [-2.08, -2.05, 20.39], [-1.97, -3.9, 20.41], [-3.92, -1.94, 20.39], [-4.05, -4.03, 22.34], [-2.0, -1.91, 22.44], [-2.37, -2.23, 24.32], [-10.03, -0.04, 24.2], [-4.16, -2.06, 24.2], [-4.01, -0.0, 6.59], [-5.98, -5.96, 6.55], [-6.06, -6.05, 8.44], [-1.97, 0.07, 8.45], [-7.98, -5.98, 8.45], [-4.01, 0.0, 10.49], [-5.98, -5.96, 10.48], [-6.08, -6.06, 12.45], [-1.96, 0.08, 12.45], [-7.96, -5.97, 12.45], [-4.01, 0.01, 14.44], [-5.98, -5.97, 14.44], [-6.08, -6.06, 16.42], [-1.96, 0.08, 16.42], [-7.96, -5.97, 16.42], [-4.01, 0.01, 18.41], [-5.98, -5.97, 18.41], [-6.06, -6.07, 20.4], [-1.93, 0.1, 20.42], [-7.91, -5.97, 20.4], [-3.99, 0.03, 22.4], [-5.87, -5.94, 22.46], [-6.01, -5.77, 24.45], [-1.84, -0.76, 25.15], [-7.75, -6.11, 24.23], [-8.01, 4.01, 6.59], [-9.98, -1.95, 6.55], [-10.07, -2.04, 8.44], [-10.0, -3.95, 8.45], [-3.96, -5.98, 8.45], [-12.04, -4.01, 10.49], [-9.98, -1.95, 10.48], [-10.08, -2.05, 12.45], [-10.0, -3.93, 12.45], [-3.95, -5.97, 12.45], [-12.05, -4.01, 14.44], [-9.98, -1.95, 14.44], [-10.08, -2.05, 16.42], [-10.0, -3.93, 16.42], [-3.95, -5.97, 16.42], [-12.05, -4.01, 18.41], [-9.98, -1.95, 18.41], [-10.11, -2.09, 20.37], [-9.99, -3.93, 20.38], [-3.94, -5.98, 20.36], [-0.05, -0.05, 22.57], [-10.05, -1.99, 22.33], [-10.09, -2.01, 24.21], [-9.87, -3.96, 24.25], [-3.92, -6.08, 24.43], [-9.11, -3.37, 44.65], [-8.06, -4.6, 43.67], [-9.88, -4.9, 42.85], [-7.51, -3.52, 42.16], [-8.41, -1.98, 41.3], [-4.63, 2.21, 40.42], [-9.0, -3.14, 39.84], [-8.08, -4.65, 38.95], [-9.82, -4.79, 38.04], [-7.48, -3.45, 37.52], [-8.41, -1.97, 36.61], [-4.64, 2.18, 35.7], [-9.01, -3.17, 35.18], [-8.08, -4.65, 34.27], [-9.82, -4.79, 33.36], [-7.48, -3.45, 32.84], [-8.41, -1.97, 31.93], [-4.62, 2.21, 31.06], [-8.98, -3.17, 30.51], [-8.06, -4.63, 29.61], [-9.83, -4.85, 28.83], [-7.41, -3.68, 27.91], [-8.23, -2.08, 27.29], [-5.15, 2.02, 26.23], [-7.09, 0.64, 44.65], [-6.04, -0.59, 43.67], [-7.86, -0.89, 42.85], [-5.49, 0.5, 42.16], [-6.39, 2.04, 41.3], [-6.65, -1.8, 40.42], [-6.98, 0.87, 39.84], [-6.06, -0.63, 38.95], [-7.8, -0.77, 38.04], [-5.46, 0.56, 37.52], [-6.39, 2.04, 36.61], [-6.66, -1.83, 35.7], [-6.99, 0.84, 35.18], [-6.06, -0.63, 34.27], [-7.8, -0.77, 33.36], [-5.46, 0.56, 32.84], [-6.39, 2.04, 31.93], [-6.66, -1.81, 31.01], [-6.97, 0.89, 30.41], [-6.04, -0.67, 29.55], [-7.8, -0.78, 28.63], [-5.56, 0.53, 28.07], [-6.6, 2.16, 27.44], [-6.47, -1.82, 26.37], [-6.44, -4.71, 44.65], [-5.39, -5.94, 43.67], [-7.21, -6.24, 42.85], [-4.84, -4.85, 42.16], [-5.74, -3.31, 41.3], [-1.96, 0.88, 40.42], [-6.32, -4.48, 39.84], [-5.41, -5.98, 38.95], [-7.15, -6.12, 38.04], [-4.81, -4.79, 37.52], [-5.73, -3.31, 36.61], [-1.97, 0.84, 35.7], [-6.34, -4.51, 35.18], [-5.41, -5.98, 34.27], [-7.15, -6.12, 33.36], [-4.81, -4.79, 32.84], [-5.73, -3.31, 31.93], [-1.97, 0.87, 31.05], [-6.3, -4.46, 30.44], [-5.44, -6.0, 29.57], [-7.24, -6.17, 28.74], [-4.8, -4.94, 28.02], [-5.51, -3.42, 26.95], [-6.13, -6.55, 26.37], [-4.42, -0.69, 44.65], [-3.37, -1.93, 43.67], [-5.19, -2.23, 42.85], [-2.82, -0.84, 42.16], [-3.72, 0.7, 41.3], [-3.98, -3.14, 40.42], [-4.31, -0.47, 39.84], [-3.39, -1.97, 38.95], [-5.13, -2.11, 38.04], [-2.79, -0.77, 37.52], [-3.72, 0.7, 36.61], [-3.99, -3.17, 35.7], [-4.32, -0.49, 35.18], [-3.39, -1.97, 34.27], [-5.13, -2.11, 33.36], [-2.79, -0.77, 32.84], [-3.72, 0.7, 31.93], [-3.98, -3.13, 31.01], [-4.29, -0.46, 30.41], [-3.38, -1.94, 29.47], [-5.14, -2.2, 28.62], [-2.89, -0.7, 27.87], [-3.82, 0.88, 27.17], [-3.64, -3.31, 26.44], [-3.77, -6.04, 44.65], [-10.73, -3.26, 43.67], [-4.53, -7.58, 42.85], [-10.18, -2.18, 42.16], [-3.07, -4.65, 41.3], [-7.3, 3.55, 40.42], [-3.65, -5.82, 39.84], [-10.75, -3.31, 38.95], [-4.48, -7.46, 38.04], [-10.15, -2.11, 37.52], [-3.06, -4.65, 36.61], [-7.32, 3.52, 35.7], [-3.66, -5.85, 35.18], [-10.75, -3.31, 34.27], [-4.48, -7.46, 33.36], [-10.15, -2.11, 32.84], [-3.06, -4.65, 31.93], [-7.32, 3.53, 31.06], [-3.68, -5.82, 30.48], [-10.79, -3.34, 29.65], [-4.55, -7.51, 28.72], [-10.01, -2.17, 28.36], [-2.97, -4.8, 27.39], [-11.29, -4.28, 26.64], [-1.75, -2.03, 44.65], [-8.71, 0.75, 43.67], [-2.52, -3.56, 42.85], [-8.17, 1.84, 42.16], [-1.05, -0.64, 41.3], [-9.32, -0.46, 40.42], [-1.63, -1.81, 39.84], [-8.73, 0.7, 38.95], [-2.46, -3.45, 38.04], [-8.13, 1.9, 37.52], [-1.04, -0.63, 36.61], [-9.33, -0.49, 35.7], [-1.65, -1.83, 35.18], [-8.73, 0.7, 34.27], [-2.46, -3.45, 33.36], [-8.13, 1.9, 32.84], [-1.04, -0.63, 31.93], [-9.31, -0.47, 31.04], [-1.64, -1.77, 30.42], [-8.74, 0.72, 29.59], [-2.47, -3.55, 28.77], [-8.39, 1.81, 27.96], [-1.11, -0.37, 26.93], [-9.66, -1.55, 26.17]], "relaxed_positions_A": [[-8.03, -4.02, 6.59], [-5.97, -1.95, 6.55], [-6.05, -2.04, 8.44], [-5.99, -3.95, 8.45], [-7.97, -1.97, 8.45], [-8.03, -4.01, 10.49], [-5.97, -1.95, 10.48], [-6.07, -2.05, 12.45], [-5.98, -3.93, 12.45], [-7.95, -1.96, 12.45], [-8.03, -4.01, 14.44], [-5.97, -1.95, 14.44], [-6.07, -2.05, 16.42], [-5.98, -3.93, 16.42], [-7.95, -1.96, 16.42], [-8.03, -4.01, 18.41], [-5.97, -1.95, 18.41], [-6.1, -2.04, 20.39], [-5.98, -3.92, 20.38], [-7.96, -1.95, 20.38], [-7.98, -3.98, 22.39], [-6.02, -1.99, 22.34], [-6.13, -1.76, 24.27], [-5.99, -4.05, 24.86], [-7.97, -1.96, 24.19], [-8.02, -0.0, 6.59], [-5.96, 2.06, 6.55], [-6.04, 1.97, 8.44], [-5.98, 0.07, 8.45], [-7.96, 2.05, 8.45], [-8.02, 0.0, 10.49], [-5.96, 2.06, 10.48], [-6.06, 1.97, 12.45], [-5.97, 0.08, 12.45], [-7.94, 2.06, 12.45], [-8.02, 0.01, 14.44], [-5.96, 2.06, 14.44], [-6.06, 1.97, 16.42], [-5.97, 0.08, 16.42], [-7.94, 2.06, 16.42], [-8.02, 0.01, 18.41], [-5.96, 2.06, 18.41], [-6.07, 1.97, 20.39], [-5.96, 0.09, 20.39], [-7.93, 2.07, 20.42], [-8.03, 0.1, 22.45], [-5.89, 2.07, 22.35], [-5.89, 2.16, 24.28], [-5.88, -0.01, 24.3], [-7.58, 1.94, 24.48], [-4.02, -4.02, 6.59], [-1.96, -1.95, 6.55], [-2.04, -2.04, 8.44], [-9.99, 0.07, 8.45], [-3.95, -1.97, 8.45], [-4.02, -4.01, 10.49], [-1.96, -1.95, 10.48], [-2.05, -2.05, 12.45], [-9.98, 0.08, 12.45], [-3.94, -1.96, 12.45], [-4.02, -4.01, 14.44], [-1.96, -1.95, 14.44], [-2.05, -2.05, 16.42], [-9.98, 0.08, 16.42], [-3.94, -1.96, 16.42], [-4.02, -4.01, 18.41], [-1.96, -1.95, 18.41], [-2.07, -2.05, 20.38], [-1.97, -3.9, 20.42], [-3.92, -1.95, 20.39], [-4.05, -4.03, 22.34], [-1.99, -1.9, 22.45], [-2.38, -2.23, 24.31], [-10.03, -0.04, 24.2], [-4.17, -2.07, 24.19], [-4.01, -0.0, 6.59], [-5.98, -5.96, 6.55], [-6.06, -6.05, 8.44], [-1.97, 0.07, 8.45], [-7.98, -5.98, 8.45], [-4.01, 0.0, 10.49], [-5.98, -5.96, 10.48], [-6.08, -6.06, 12.45], [-1.96, 0.08, 12.45], [-7.96, -5.97, 12.45], [-4.01, 0.01, 14.44], [-5.98, -5.97, 14.44], [-6.08, -6.06, 16.42], [-1.96, 0.08, 16.42], [-7.96, -5.97, 16.42], [-4.01, 0.01, 18.41], [-5.98, -5.97, 18.41], [-6.06, -6.07, 20.4], [-1.93, 0.09, 20.42], [-7.92, -5.97, 20.4], [-3.99, 0.03, 22.39], [-5.87, -5.95, 22.45], [-5.98, -5.78, 24.46], [-1.86, -0.78, 25.19], [-7.73, -6.15, 24.24], [-8.01, 4.01, 6.59], [-9.98, -1.95, 6.55], [-10.07, -2.04, 8.44], [-10.0, -3.95, 8.45], [-3.96, -5.98, 8.45], [-12.04, -4.01, 10.49], [-9.98, -1.95, 10.48], [-10.08, -2.05, 12.45], [-10.0, -3.93, 12.45], [-3.95, -5.97, 12.45], [-12.05, -4.01, 14.44], [-9.98, -1.95, 14.44], [-10.08, -2.05, 16.42], [-10.0, -3.93, 16.42], [-3.95, -5.97, 16.42], [-12.05, -4.01, 18.41], [-9.98, -1.95, 18.41], [-10.1, -2.09, 20.37], [-9.99, -3.94, 20.39], [-3.94, -5.98, 20.35], [-0.04, -0.05, 22.56], [-10.05, -1.99, 22.33], [-10.07, -2.01, 24.21], [-9.85, -3.96, 24.25], [-3.93, -6.08, 24.43], [-9.12, -3.38, 44.65], [-8.07, -4.61, 43.67], [-9.89, -4.91, 42.84], [-7.52, -3.53, 42.15], [-8.42, -1.99, 41.29], [-4.64, 2.2, 40.42], [-9.0, -3.15, 39.83], [-8.09, -4.66, 38.94], [-9.83, -4.8, 38.03], [-7.49, -3.46, 37.51], [-8.41, -1.98, 36.6], [-4.65, 2.17, 35.69], [-9.02, -3.18, 35.17], [-8.09, -4.66, 34.26], [-9.83, -4.8, 33.35], [-7.49, -3.46, 32.84], [-8.41, -1.98, 31.93], [-4.63, 2.2, 31.06], [-8.99, -3.19, 30.51], [-8.07, -4.65, 29.6], [-9.85, -4.88, 28.84], [-7.42, -3.68, 27.92], [-8.24, -2.09, 27.27], [-5.13, 2.06, 26.23], [-7.1, 0.63, 44.65], [-6.05, -0.6, 43.67], [-7.87, -0.9, 42.84], [-5.5, 0.49, 42.15], [-6.4, 2.03, 41.29], [-6.66, -1.81, 40.42], [-6.99, 0.86, 39.83], [-6.07, -0.65, 38.94], [-7.81, -0.78, 38.03], [-5.47, 0.55, 37.51], [-6.4, 2.03, 36.6], [-6.67, -1.84, 35.69], [-7.0, 0.83, 35.17], [-6.07, -0.65, 34.26], [-7.81, -0.78, 33.35], [-5.47, 0.55, 32.84], [-6.4, 2.03, 31.93], [-6.67, -1.82, 31.0], [-6.98, 0.87, 30.41], [-6.04, -0.68, 29.52], [-7.8, -0.79, 28.62], [-5.56, 0.52, 28.04], [-6.6, 2.15, 27.41], [-6.47, -1.84, 26.36], [-6.45, -4.72, 44.65], [-5.39, -5.95, 43.67], [-7.21, -6.25, 42.84], [-4.85, -4.86, 42.15], [-5.75, -3.33, 41.29], [-1.97, 0.86, 40.42], [-6.33, -4.49, 39.83], [-5.41, -6.0, 38.94], [-7.16, -6.13, 38.03], [-4.81, -4.8, 37.51], [-5.74, -3.32, 36.6], [-1.98, 0.83, 35.69], [-6.34, -4.52, 35.17], [-5.41, -6.0, 34.26], [-7.16, -6.13, 33.35], [-4.81, -4.8, 32.84], [-5.74, -3.32, 31.93], [-1.98, 0.86, 31.05], [-6.32, -4.48, 30.45], [-5.46, -6.02, 29.57], [-7.25, -6.19, 28.72], [-4.82, -4.95, 28.04], [-5.53, -3.44, 26.96], [-6.1, -6.56, 26.38], [-4.43, -0.7, 44.65], [-3.38, -1.94, 43.67], [-5.2, -2.24, 42.84], [-2.83, -0.85, 42.15], [-3.73, 0.69, 41.29], [-3.99, -3.15, 40.42], [-4.31, -0.48, 39.83], [-3.4, -1.98, 38.94], [-5.14, -2.12, 38.03], [-2.8, -0.79, 37.51], [-3.72, 0.69, 36.6], [-4.0, -3.18, 35.69], [-4.33, -0.51, 35.17], [-3.4, -1.98, 34.26], [-5.14, -2.12, 33.35], [-2.8, -0.79, 32.84], [-3.72, 0.69, 31.93], [-3.98, -3.14, 31.01], [-4.3, -0.47, 30.41], [-3.38, -1.95, 29.46], [-5.15, -2.21, 28.62], [-2.89, -0.7, 27.89], [-3.81, 0.87, 27.12], [-3.66, -3.33, 26.45], [-3.78, -6.06, 44.65], [-10.74, -3.28, 43.67], [-4.54, -7.59, 42.84], [-10.19, -2.19, 42.15], [-3.07, -4.66, 41.29], [-7.31, 3.54, 40.42], [-3.66, -5.83, 39.83], [-10.76, -3.32, 38.94], [-4.49, -7.47, 38.03], [-10.16, -2.12, 37.51], [-3.07, -4.66, 36.6], [-7.33, 3.51, 35.69], [-3.67, -5.86, 35.17], [-10.76, -3.32, 34.26], [-4.49, -7.47, 33.35], [-10.16, -2.12, 32.84], [-3.07, -4.66, 31.93], [-7.33, 3.52, 31.07], [-3.7, -5.84, 30.48], [-10.8, -3.35, 29.63], [-4.57, -7.53, 28.73], [-10.01, -2.18, 28.36], [-2.99, -4.82, 27.39], [-11.28, -4.26, 26.67], [-1.76, -2.04, 44.65], [-8.72, 0.74, 43.67], [-2.53, -3.57, 42.84], [-8.17, 1.82, 42.15], [-1.06, -0.65, 41.29], [-9.33, -0.47, 40.42], [-1.64, -1.82, 39.83], [-8.74, 0.69, 38.94], [-2.47, -3.46, 38.03], [-8.14, 1.89, 37.51], [-1.05, -0.65, 36.6], [-9.34, -0.51, 35.69], [-1.65, -1.84, 35.17], [-8.74, 0.69, 34.26], [-2.47, -3.46, 33.35], [-8.14, 1.89, 32.84], [-1.05, -0.65, 31.93], [-9.32, -0.48, 31.03], [-1.65, -1.78, 30.42], [-8.75, 0.7, 29.57], [-2.48, -3.56, 28.76], [-8.39, 1.8, 27.95], [-1.1, -0.38, 26.95], [-9.67, -1.53, 26.17]], "largest_force_eV_per_A": 0.014}, "notes_on_the_results": {"warnings": ["The crystals have begun to react or mix, and the values include that. These atoms have lost at least half of their shortest bonds to their own crystal, and are bonded to the other: 1 O of BaTiO₃ (from Ti to Mg)."]}, "run_times": ["structure search with the learned potential PET-MAD and D3 (269 atoms): 629 s on 16 vCPUs (AMD EPYC).", "r²SCAN+rVV10 potentials and edges of a bulk crystal in our DFT code, 2 runs (5 to 6 atoms): 3 to 17 s each on 16 vCPUs (AMD EPYC, Intel Xeon).", "HSE06 band edges of a bulk crystal in our DFT code, 2 runs (5 to 6 atoms): 5 to 19 s each on 16 vCPUs (Intel Xeon).", "r²SCAN+rVV10 relaxation of a slab in our DFT code, 5 runs (125 to 269 atoms): 45 to 791 s each on 16 vCPUs (AMD EPYC, Intel Xeon).", "r²SCAN+rVV10 single point of a slab in our DFT code, 2 runs (269 atoms): 661 to 1,176 s each on 60 vCPUs (Intel Xeon).", "r²SCAN+rVV10 single point of a slab in our DFT code, 3 runs (125 to 144 atoms): 67 to 124 s each on 16 vCPUs (AMD EPYC, Intel Xeon)."]}